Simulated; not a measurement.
{"formula": "Ir3PdSi4", "space_group": "Pm", "property": "Bader charges", "method": {"name": "r²SCAN, with Bader's analysis of the density", "program": "our DFT code", "known_error": "In our tests on over 100 crystals, our DFT code's and VASP's mean charges of an element differed by 0.01 e in the median, and by about 0.3 e at most, in perchlorates, where our DFT code's match a calculation with all the electrons."}, "notes": ["Sites are numbered by element in the order of the structure's list, and are given only where an element's atoms differ by 0.05 e or more.", "A Bader charge is not an oxidation state: in a salt it's usually smaller, and in an alloy it also counts how the atoms share the space.", "Our own script averages the atoms' charges, and gives any maximum of the density on a bond between two like atoms of a non-metal or metalloid to those atoms.", "Electrons between the atoms, as in an electride, count as an atom's unless the density has a maximum there.", "The values leave out spin–orbit coupling."], "structure": {"cell": {"a": 5.488, "b": 3.397, "c": 6.167, "beta": 90.53}, "sites": [["Ir", "1a", 0, 0, 0], ["Ir", "1a", 0.5007, 0, 0.0904], ["Ir", "1b", 0.5028, 0.5, 0.4957], ["Pd", "1b", 0.0029, 0.5, 0.5939], ["Si", "1a", 0.1916, 0, 0.3617], ["Si", "1a", 0.6711, 0, 0.7271], ["Si", "1b", 0.326, 0.5, 0.8661], ["Si", "1b", 0.8141, 0.5, 0.2172]], "relaxed_in": "r²SCAN", "starting_structure": "a guess, made by putting other elements into another crystal's structure, and relaxing or resizing it with learned potentials"}, "values": {"mean_charges_e": {"Ir": -1.38, "Pd": -0.59, "Si": 1.18}, "charges_of_unlike_sites_e": {"Ir1": -1.27, "Ir2": -1.47, "Ir3": -1.4, "Si1": 1.02, "Si2": 1.26, "Si3": 1.25, "Si4": 1.2}, "mean_basin_volumes_Å3": {"Ir": 19.7, "Pd": 16.6, "Si": 9.8}}, "ground_state": {"method": "r²SCAN", "program": "our DFT code", "energy_above_hull_meV_per_atom": 0, "magnetic_order": "none"}, "run_times": {"this_property": ["Our DFT code, r²SCAN single point with Bader charges (8 atoms, 770 k-points): 21 s on 16 vCPUs (AMD EPYC)."]}}